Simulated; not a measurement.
{"material": "P6₃/mmc CaIn₂P₂(0001) on Fd-3m Ge(111)", "family": "junctions of semiconductors and insulators", "design": {"substrate": "Ge", "film": "CaIn2P2", "fit": 1}, "method": "One abrupt interface between two stoichiometric slabs in vacuum, at 0 K, with the film strained to the substrate. Indices are on the axes of each space group's standard setting. Each crystal was relaxed beforehand in r²SCAN+rVV10 in VASP. The learned potential PET-MAD ranked its faces and endings, and with D3 chose the arrangement, and but for magnetic metals and some other magnets set the film's thinning and inner displacements and each slab's far face, which DFT holds as they are. r²SCAN+rVV10 in our DFT code (PAW, 480 eV, dipole correction) relaxed up to 6 Å on each side of the interface, and the same atoms of each slab alone, for up to three pairs of endings. The values are those of the pair with the highest work of separation less the cost of its two cuts, which is the potential's less what the bare slabs gain in DFT. A bare slab of diamond, Si, Ge or SiC is then run again, as a single point, from parallel spins on its atoms that lack a fourth neighbour. If that lowers it by over 0.02 J/m², the joined cell is run from the same start. Where the other side then takes up moments, its bare slab is run from those. A cell that spin lowers by over 0.005 J/m², and leaves with a force of over 0.3 eV/Å, is relaxed again with it, and each cell's lowest state counts. That is done for the first pair of endings, and for any other that trails it by less than the first's bare slabs gain plus 0.15 J/m², and their ranking then counts each joined cell's gain too. Band edges are those of the unstrained bulk crystals in HSE06, plus any spin–orbit shift, lined up by the atoms' potentials in each slab's middle, and followed to the interface along any field there. The spin–orbit shifts of Ge and CaIn₂P₂ are from r²SCAN in VASP.", "check_against_measurements": {"summary": "The valence offsets were compared with published measurements on 103 pairs, whatever face was measured, and the conduction offsets on 40, many of them derived from measured gaps. They were 0.91 and 0.93 eV off (root mean square). Half of the valence offsets were within 0.38 eV, but 19 missed by over 1 eV, and the worst by 3.9 eV. Sorted afterwards, those with a face that is said to be made neutral by a partly filled plane, or with a warning of a field, did no better than predicting no change, and those with a gap of over 6 eV were about 1.2 eV off. The work and the dipole are unchecked. About a fifth of the library was added after this comparison: most of its magnets, ordered alloys and semimetals, every crystal of over 24 atoms, and those with Pr, Nd or a noble gas.", "properties": {"valence offset": {"bar": "missed, with a mean error in a change of 0.92 eV, against a bar of 0.35 and 1.76 for predicting no change", "least_change_taken_as_resolved": "0.95 eV"}, "conduction offset": {"bar": "missed, with a mean error in a change of 0.70 eV, against a bar of 0.35 and 1.42 for predicting no change", "least_change_taken_as_resolved": "0.95 eV"}}}, "known_limit": "Our DFT code often warns that a k-mesh, which is shifted off Γ, lacks the crystal's symmetry. For 107 bulk crystals with that warning, the HSE06 gaps were within 0.1 eV of VASP's. Its effect on the slabs is untested.", "warnings": ["Nothing tests how far the two crystals would react in time, or whether this interface could be grown. Other faces, endings or oxygen contents can give very different values."], "caution": "Some of these results are doubtful; see the notes after them.", "substrate": {"formula": "Ge", "space_group": "Fd-3m", "lattice_lengths_A": [5.658, 5.658, 5.658], "face": "(111)", "cells_in_the_ending": 1, "outer_planes_before_relaxing": "Ge, Ge at 0.8 Å", "hse06_gap_eV": 0.67, "r2scan_rvv10_gap_without_spin_orbit_coupling_eV": 0.44, "spin_orbit_coupling_included": true, "bare_ionisation_energy_eV": 4.6, "bare_electron_affinity_eV": 3.93}, "film": {"formula": "CaIn2P2", "space_group": "P6_3/mmc", "lattice_lengths_A": [4.036, 4.036, 17.422], "face": "(0001)", "cells_in_the_ending": 1, "outer_planes_before_relaxing": "In, P at 1.2 Å, Ca at 3.0 Å", "on_the_relaxed_bare_face": "each element's outermost atom lies at a depth of 0.0 Å for In, 1.2 Å for P and 3.0 Å for Ca", "note": "The lattice lengths are the unstrained crystal's, and the bare levels the strained film's.", "hse06_gap_eV": 1.14, "r2scan_rvv10_gap_without_spin_orbit_coupling_eV": 0.86, "spin_orbit_coupling_included": true, "bare_ionisation_energy_eV": 4.41, "bare_electron_affinity_eV": 3.27}, "fit": "1 cell of CaIn₂P₂(0001) on 1 of Ge(111), with [1-210] along [10-1], in 13.9 Å² and 30 atoms; the film is strained by −0.9% and −0.9% in the plane and +0.6% along its normal", "values": {"valence_offset_eV": -0.26, "conduction_offset_eV": 0.21, "work_of_separation_J_per_m2": 2.6, "shortest_distance_across_A": 2.62, "interface_dipole_eV": -0.45, "alignment": "straddling (type I), with the lower conduction edge in Ge and the higher valence edge in Ge"}, "standard_errors": {}, "definitions": {"valence_offset_eV": "The film's valence edge less the substrate's.", "conduction_offset_eV": "The film's conduction edge less the substrate's.", "work_of_separation_J_per_m2": "The energy to part the interface into two relaxed slabs, with the film still strained.", "shortest_distance_across_A": "The shortest distance between an atom of the substrate and one of the film.", "interface_dipole_eV": "How far joining raises the film's levels against the substrate's, from where a common vacuum level puts them."}, "search": ["the learned potential PET-MAD, with D3's dispersion, relaxed 32 placings, and has a work of separation of 2.67 J/m² for this one", "Ge ends, before relaxing and in one cell of its face, in Ge, Ge at 0.8 Å", "CaIn₂P₂ ends, before relaxing and in one cell of its face, in In, P at 1.2 Å, Ca at 3.0 Å", "the far face of Ge, away from the interface, is capped with hydrogen, which the count of atoms includes"], "other_endings": [], "bonding": "shortest distance across 2.62 Å (In–Ge, the film's atom first); contacts within 1.17 times their covalent radii and 0.7 Å of both atoms' shortest: In–Ge 7.2 per nm² at 2.62 Å", "structure": {"cell_A": [[4.001, 0.0, 0.0], [-2.0, 3.465, 0.0], [0.0, 0.0, 61.44]], "symbols": "Ge Ge Ge Ge Ge Ge Ge Ge Ge Ge Ge Ge Ge Ge H In P Ca P In In P Ca P In In P Ca P In", "substrate_atoms": 15, "positions_from_the_learned_potential_A": [[2.01, 1.16, 8.22], [0.01, 2.31, 9.0], [0.01, 2.31, 11.44], [0.01, 0.0, 12.26], [0.0, 0.0, 14.71], [2.0, 1.15, 15.53], [2.0, 1.15, 17.98], [0.0, 2.31, 18.8], [0.0, 2.31, 21.25], [0.0, 0.0, 22.06], [1.99, 3.46, 24.51], [1.99, 1.15, 25.34], [1.99, 1.15, 27.79], [-0.01, 2.3, 28.62], [2.01, 1.16, 6.68], [1.98, 3.45, 54.76], [-0.02, 2.3, 53.5], [1.98, 1.14, 51.76], [1.98, 3.45, 49.93], [-0.02, 2.3, 48.74], [-0.02, 2.3, 45.96], [1.98, 3.45, 44.77], [1.98, 1.14, 42.97], [-0.02, 2.3, 41.16], [1.98, 3.45, 39.97], [1.98, 3.45, 37.19], [-0.02, 2.3, 36.0], [1.98, 1.14, 34.22], [1.98, 3.45, 32.41], [-0.02, 2.3, 31.24]], "relaxed_positions_A": [[2.01, 1.16, 8.22], [0.01, 2.31, 9.0], [0.01, 2.31, 11.44], [0.01, 0.0, 12.26], [0.0, 0.0, 14.71], [2.0, 1.15, 15.53], [2.0, 1.15, 17.98], [0.0, 2.31, 18.8], [0.0, 2.31, 21.25], [0.0, 0.0, 22.06], [1.99, 3.46, 24.52], [1.99, 1.15, 25.33], [1.99, 1.15, 27.78], [-0.01, 2.31, 28.61], [2.01, 1.16, 6.68], [1.98, 3.46, 54.75], [-0.02, 2.3, 53.49], [1.98, 1.15, 51.75], [1.98, 3.46, 49.92], [-0.02, 2.3, 48.73], [-0.02, 2.3, 45.95], [1.98, 3.46, 44.76], [1.98, 1.15, 42.96], [-0.02, 2.3, 41.16], [1.98, 3.46, 39.97], [1.98, 3.46, 37.19], [-0.02, 2.3, 36.0], [1.98, 1.15, 34.21], [1.98, 3.46, 32.41], [-0.02, 2.3, 31.22]], "largest_force_eV_per_A": 0.011}, "spins_of_the_dangling_bonds": ["from a start with parallel spins, and in our DFT code's spheres, the one atom with a dangling bond on Ge's joining face keeps 0.21 µB when it's bare, and next to none in the joined cell", "spin on the dangling bonds of its joining face lowers Ge's bare slab by 0.11 J/m²", "CaIn₂P₂ takes up moments at its far face, away from the interface, once the joined cell has spin, so its bare slab was run from those too, and the joined cell's gain includes theirs", "CaIn₂P₂'s joining face magnetises too when it's bare, and its bare levels are those of that state", "spin lowers CaIn₂P₂'s bare slab by 0.34 J/m², over both of its faces", "starting the dangling bonds with spin lowers the joined cell by 0.17 J/m²"], "notes_on_the_results": {"warnings": ["Alone, the slab of Ge has states deep in its gap, as a face that isn't fully reconstructed does. Its bare levels, the dipole and the work may therefore be far from a real surface's, and so may the line-up where the crystals hardly bond.", "The slab of CaIn₂P₂ carries a field, by which its levels are put 0.15 eV lower at the interface than in its middle. The values are less sure for that.", "Alone, the slab of CaIn₂P₂ has states deep in its gap, as a face that isn't fully reconstructed does. Its bare levels, the dipole and the work may therefore be far from a real surface's, and so may the line-up where the crystals hardly bond.", "The dangling bonds' spins were started only in the collinear ways that the method names, on structures that were found without them. r²SCAN often favours magnetism too much, and the real face may have none."]}, "run_times": ["structure search with the learned potential PET-MAD and D3 (30 atoms): 81 s on 16 vCPUs (Intel Xeon).", "r²SCAN+rVV10 potentials and edges of a bulk crystal in our DFT code, 2 runs (2 to 10 atoms): 3 to 14 s each on 16 vCPUs (AMD EPYC, Intel Xeon).", "HSE06 band edges of a bulk crystal in our DFT code, 2 runs (2 to 10 atoms): 4 to 13 s each on 16 vCPUs (AMD EPYC, Intel Xeon).", "r²SCAN+rVV10 relaxation of a slab in our DFT code, 3 runs (15 to 30 atoms): 30 to 62 s each on 16 vCPUs (AMD EPYC).", "r²SCAN+rVV10 single point of a slab in our DFT code, 3 runs (15 to 30 atoms): 11 to 40 s each on 16 vCPUs (Intel Xeon).", "r²SCAN+rVV10 single point of a slab, from further starts of its spins, in our DFT code, 3 runs (15 to 30 atoms): 23 to 159 s each on 16 vCPUs (AMD EPYC).", "HSE06 band edges of Ge, at listed points and over the zone, in our DFT code (2 atoms): 8 s on 16 vCPUs (AMD EPYC).", "HSE06 band edges of CaIn₂P₂, at listed points and over the zone, in our DFT code (10 atoms): 13 s on 16 vCPUs (AMD EPYC)."]}